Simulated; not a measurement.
{"series": "Adsorption of the radicals CH3, NH2, OH and F on amorphous SiO₂ with 4.1 F per nm²", "what_changes": "the element", "about": "These values are gathered from the members' own records, and the series may have further members that aren't given here. A pair of members is compared in the methods that have both. The methods disagree on it if two put it in opposite orders, each by more than any stated margin, and it's otherwise too close to tell if one is within that margin. Signs are counted likewise. A percentage is null where the mean size is within the margin. Agreement between methods doesn't show that they're right.", "quantities": [{"quantity": "adsorption energy, in eV", "methods_and_checks": ["Plane-wave PAW DFT, with one adsorbate in a periodic slab's cell. A learned potential proposed the poses, r²SCAN+rVV10 relaxed the best, and the other functionals took its lowest structure, which they relaxed again on metals and left as it was elsewhere, so another form may be lower in them. Each value is for the lowest structure found in which the adsorbate stays whole, counted from the clean slab and the free adsorbate, and is negative for binding. A member that reacted in every start, or in effect in its lowest structure, is missing. Reactions weren't searched for and no barrier was calculated, so a member with no remark on a lower product may be only metastable too. Members can also differ in their cell, as each one's coverage shows, and unlike surfaces in their slab's thickness and in how fully they're ended."], "members": [{"member": "NH2", "note": "0.7 per nm²; N bonded to the surface's Si at 1.97 Å, hydrogen-bonded; counted from a metastable form of the clean slab; its class is unchecked against measurements", "r²SCAN+rVV10": -0.43, "rev-vdW-DF2": -0.44, "RPBE-D3": -0.28, "HSE06-D3": -0.36, "ωB97M-V": -0.32}, {"member": "OH", "note": "0.7 per nm²; O bonded to the surface's Si at 1.82 Å, reaching below the outermost atoms; counted from a metastable form of the clean slab; its class is unchecked against measurements", "r²SCAN+rVV10": -0.51, "rev-vdW-DF2": -0.64, "RPBE-D3": -0.33, "HSE06-D3": -0.23, "ωB97M-V": -0.16}, {"member": "F", "note": "0.7 per nm²; F bonded to the surface's Si at 1.57 Å, with 1 Si–O bond of the slab opened; counted from a metastable form of the clean slab; its class is unchecked against measurements", "r²SCAN+rVV10": -1.71, "rev-vdW-DF2": -1.9, "RPBE-D3": -1.77, "HSE06-D3": -1.44, "ωB97M-V": -1.45}], "agreement": {"margin": 0.05, "all methods": {"on_each_member's_sign": {"agree": 3, "disagree": 0}, "on_each_pair's_order": {"agree": 2, "disagree": 1}}, "rev-vdW-DF2 against r²SCAN+rVV10": {"on_each_member's_sign": {"agree": 3, "disagree": 0}, "on_each_pair's_order": {"agree": 3, "disagree": 0}, "mean_difference": -0.11, "mean_absolute_difference_as_percent_of_the_mean_size": 12.5, "mean_absolute_difference_in_changes_between_members_as_percent_of_their_mean_size": 14.1}, "RPBE-D3 against r²SCAN+rVV10": {"on_each_member's_sign": {"agree": 3, "disagree": 0}, "on_each_pair's_order": {"agree": 2, "disagree": 0, "too_close_to_tell": 1}, "mean_difference": 0.09, "mean_absolute_difference_as_percent_of_the_mean_size": 14.7, "mean_absolute_difference_in_changes_between_members_as_percent_of_their_mean_size": 18.8}, "HSE06-D3 against r²SCAN+rVV10": {"on_each_member's_sign": {"agree": 3, "disagree": 0}, "on_each_pair's_order": {"agree": 2, "disagree": 1}, "mean_difference": 0.207, "mean_absolute_difference_as_percent_of_the_mean_size": 23.4, "mean_absolute_difference_in_changes_between_members_as_percent_of_their_mean_size": 16.4}, "ωB97M-V against r²SCAN+rVV10": {"on_each_member's_sign": {"agree": 3, "disagree": 0}, "on_each_pair's_order": {"agree": 2, "disagree": 1}, "mean_difference": 0.24, "mean_absolute_difference_as_percent_of_the_mean_size": 27.2, "mean_absolute_difference_in_changes_between_members_as_percent_of_their_mean_size": 18.8}}}]}